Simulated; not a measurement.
{"formula": "TaNi12In3", "space_group": "P4/mmm", "property": "plasma frequency and Fermi velocity", "method": {"name": "r²SCAN", "program": "The DFT code and BoltzTraP2 26.3.1", "known_error": "In our tests on 28 metals, its plasma frequencies missed the measured ones by 13% in the median and were mostly too high, most of all in the magnets Fe and FeSn, at 1.7 and 2.6 times the measured."}, "notes": ["BoltzTraP2 interpolated the bands from 670 irreducible k-points. The sums over the Fermi surface are at 300 K, without spin–orbit coupling. The plasma frequency is Drude's, unscreened. All electrons are taken to have one mean free path λ, which isn't calculated. Correlations that make electrons heavier are left out.", "These are the figures of the magnetic order that is given, and can change much with that order."], "caution": "The crystal's structure or ground state is in some doubt; see the notes after the results.", "values": {"plasma_frequency_eV": 2.54, "rms_fermi_velocity_1e5_m_per_s": 2.42, "resistivity_times_mean_free_path_1e-16_ohm_m2": 22.7, "lowest_plasma_frequency_eV": 1.81, "highest_plasma_frequency_eV": 2.83, "resistivity_times_mean_free_path_along_best_axis_1e-16_ohm_m2": 18.0, "resistivity_times_mean_free_path_along_worst_axis_1e-16_ohm_m2": 46.9, "spin_polarisation_of_current_percent": 20}, "structure": {"cell": {"a": 3.677, "c": 14.726}, "sites": [["Ta", "1a", 0, 0, 0], ["Ni", "1c", 0.5, 0.5, 0], ["Ni", "1d", 0.5, 0.5, 0.5], ["Ni", "2h", 0.5, 0.5, 0.2471], ["Ni", "4i", 0, 0.5, 0.1189], ["Ni", "4i", 0, 0.5, 0.374], ["In", "1b", 0, 0, 0.5], ["In", "2g", 0, 0, 0.2481]], "relaxed_in": "r²SCAN", "starting_structure": "a guess, made by putting other elements into a known structure and scaling its cell"}, "ground_state": {"method": "r²SCAN", "program": "dft", "energy_above_hull_meV_per_atom": 35, "magnetic_order": "ferromagnetic", "kind_of_order_is_decided_in_this_method": false}, "notes_on_the_results": {"notes": ["The plasma frequency is 2.83 eV in the ab plane and 1.81 along c, with a root mean square of 2.54.", "The resistivity times λ is 18.0 × 10⁻¹⁶ Ω m² in the ab plane and 46.9 along c, with a harmonic mean of 22.7.", "The mean plasma frequency is 1.97 eV for the majority spin and 1.60 eV for the minority spin, which add in squares. In these sums the two spins have 0.11 and 0.41 states per eV and atom, with root-mean-square velocities of 4.05 and 1.72 × 10⁵ m/s. With one relaxation time, the current's spin polarisation is 20%, in favour of the majority spin.", "The remaining notes are on the crystal's structure and ground state.", "The magnetic order is undecided, since the lowest states are too close to rank with confidence. DFT often gives a metal weak moments that the real one lacks, so this one's may not be real."]}, "run_times": {"this_property": ["r²SCAN single point with band energies, 12 runs (16 atoms, 1,296 k-points, spin-polarised): from 34 s (bands at 110 k-points) to 2.2 min (bands at 223 k-points) on 16 vCPUs, summing to 16 min.", "BoltzTraP2, band interpolation and Boltzmann transport, 4 runs (16 atoms, 30 bands): from 6 s (110 irreducible k-points) to 11 s (670 irreducible k-points) on 4 vCPUs (AMD EPYC), summing to 31 s.", "Together these used 4.4 vCPU-hours."]}}